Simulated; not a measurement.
{"material": "Fd-3m YIr₂(100) on Fd-3m Si(100)", "family": "metals on semiconductors and insulators", "design": {"substrate": "Si", "film": "YIr2", "fit": 1}, "method": "One abrupt interface between two stoichiometric slabs in vacuum, at 0 K, with the film strained to the substrate. Indices are on the axes of each space group's standard setting. Each crystal was relaxed beforehand in r²SCAN+rVV10 in VASP. The learned potential PET-MAD ranked its faces and endings, and with D3 chose the arrangement, and but for magnetic metals and some other magnets set the film's thinning and inner displacements and each slab's far face, which DFT holds as they are. r²SCAN+rVV10 in our DFT code (PAW, 480 eV, dipole correction) relaxed up to 6 Å on each side of the interface, and the same atoms of each slab alone, for up to three pairs of endings. The values are those of the pair with the highest work of separation less the cost of its two cuts, which is the potential's less what the bare slabs gain in DFT. Band edges are those of the unstrained bulk crystals in HSE06, plus any spin–orbit shift from r²SCAN in VASP, lined up by the atoms' potentials in each slab's middle, and followed to the interface along any field there.", "check_against_measurements": {"summary": "The barriers were compared with published measurements on 249 pairs, whatever face was measured and with a pair's two barriers related by its measured gap, and were 0.45 eV off for electrons and 0.53 for holes (root mean square), with the largest misses on wide gaps. Their differences between two substrates under one metal beat predicting none, though for electrons only narrowly without the gaps of over 5 eV, but those between two metals on one substrate didn't: they were 0.44 eV off against 0.38, though 70% of those measured at 0.2 eV or more had the right sign. The works were compared with those of 62 pairs, mostly from liquid drops on ceramics or glass and then raised by 28% (the median by which the solid metals' calculated surface energies exceed their liquids' measured surface tensions), and were 0.76 J/m² too high on average, most of all on nitrides, SiC and diamond, and their differences were worse than predicting none (1.04 against 0.54 J/m²). The dipole is unchecked. Where two metals' barriers were calculated to differ by 0.65 eV or more, the measured difference was typically a third of that, so a ranking of metals is the calculation's, and may not hold in real contacts. The 25 electron barriers that were calculated at 0.6 eV or less, with 1.5 eV or more for holes, were 0.5 eV too low on average. About a fifth of the library was added after this comparison: most of its magnets, ordered alloys and semimetals, every crystal of over 24 atoms, and those with Pr, Nd or a noble gas. Eleven electron barriers with those metals, seven of them Cr's, were then 0.77 eV off, or 0.43 without Cr on BN, which was 2.2 eV too low. Three more were stopped unfinished.", "properties": {"electron barrier": {"bar": "missed, with an error in a change of substrate of 0.63 eV, against a bar of 0.40 and 1.31 for predicting no change", "least_change_taken_as_resolved": "0.65 eV"}, "hole barrier": {"bar": "missed, with an error in a change of substrate of 0.80 eV, against a bar of 0.40 and 1.71 for predicting no change", "least_change_taken_as_resolved": "0.8 eV"}}, "failed": {"a barrier's change between two metals on one substrate": "an error of 0.44 eV, against a bar of 0.40 and 0.38 for predicting no change", "work of separation": "an error in a change of 1.04 J/m², against a bar of 0.45 and 0.54 for predicting no change"}}, "known_limit": "Against measurements of liquid metals on crystals with a gap, this method's works of separation did worse than predicting no change. They are those of ideal, clean faces, and can be many times the measured ones, above all on diamond, SiC and nitrides. Our DFT code often warns that a k-mesh, which is shifted off Γ, lacks the crystal's symmetry. For 107 bulk crystals with that warning, the HSE06 gaps were within 0.1 eV of VASP's. Its effect on the slabs is untested.", "warnings": ["Nothing tests how far the two crystals would react in time, or whether this interface could be grown. Other faces, endings or oxygen contents can give very different values."], "caution": "Some of these results are doubtful; see the notes after them.", "substrate": {"formula": "Si", "space_group": "Fd-3m", "lattice_lengths_A": [5.431, 5.431, 5.431], "face": "(100)", "cells_in_the_ending": 1, "outer_planes_before_relaxing": "Si, Si at 1.4 Å, Si at 2.7 Å", "hse06_gap_eV": 1.12, "r2scan_rvv10_gap_without_spin_orbit_coupling_eV": 0.72, "spin_orbit_coupling_included": false, "bare_ionisation_energy_eV": 5.05, "bare_electron_affinity_eV": 3.94}, "film": {"formula": "YIr2", "space_group": "Fd-3m", "lattice_lengths_A": [7.514, 7.514, 7.514], "face": "(100)", "cells_in_the_ending": 1, "outer_planes_before_relaxing": "Ir, Y at 0.9 Å, Ir₂ at 1.9 Å, Y at 2.8 Å (the cut goes through a plane of Ir₂, and leaves it partly filled, with Ir)", "on_the_relaxed_bare_face": "each element's outermost atom lies at a depth of 0.0 Å for Ir and 0.5 Å for Y", "note": "The lattice lengths are the unstrained crystal's, and the bare levels the strained film's.", "bare_work_function_eV": 3.78}, "fit": "1 cell of YIr₂(100) on 2 of Si(100), with [01-1] along [001], in 29.5 Å² and 59 atoms; the film is strained by +2.2% and +2.2% in the plane and −2.3% along its normal", "values": {"electron_barrier_eV": 0.7, "hole_barrier_eV": 0.41, "work_of_separation_J_per_m2": 4.53, "shortest_distance_across_A": 2.3, "interface_dipole_eV": -0.86}, "standard_errors": {}, "definitions": {"electron_barrier_eV": "The substrate's conduction edge less the Fermi level.", "hole_barrier_eV": "The Fermi level less the substrate's valence edge.", "work_of_separation_J_per_m2": "The energy to part the interface into two relaxed slabs, with the film still strained.", "shortest_distance_across_A": "The shortest distance between an atom of the substrate and one of the film.", "interface_dipole_eV": "How far joining raises the film's levels against the substrate's, from where a common vacuum level puts them."}, "search": ["the learned potential PET-MAD, with D3's dispersion, relaxed 30 placings of 3 pairs of endings, and has a work of separation of 4.92 J/m² for this one", "Si ends, before relaxing and in one cell of its face, in Si, Si at 1.4 Å, Si at 2.7 Å", "YIr₂ ends, before relaxing and in one cell of its face, in Ir, Y at 0.9 Å, Ir₂ at 1.9 Å, Y at 2.8 Å (the cut goes through a plane of Ir₂, and leaves it partly filled, with Ir)", "the far face of Si, away from the interface, is capped with hydrogen, which the count of atoms includes"], "other_endings": ["in the same DFT with YIr₂ ending in Ir₂, Y at 0.9 Å, Ir₂ at 1.9 Å, Y at 2.8 Å, which ranks 0.80 J/m² behind: electron barrier 0.57 eV, hole barrier 0.54 eV, dipole +0.21 eV and work of separation 3.53 J/m², with a bare work function of 4.71 eV for YIr₂ and Ir–Si nearest across (its joined cell's furthest atom, of Si, moved 0.56 Å; less sure, for states deep in a bare slab's gap)", "in the same DFT with YIr₂ ending in Y, Ir₂ at 0.9 Å, Y at 1.9 Å, Ir₂ at 2.8 Å, which ranks 0.93 J/m² behind: electron barrier 0.40 eV, hole barrier 0.71 eV, dipole −1.11 eV and work of separation 3.40 J/m², with a bare work function of 3.22 eV for YIr₂ and Ir–Si nearest across (its joined cell's furthest atom, of Si, moved 0.47 Å; less sure, for states deep in a bare slab's gap)"], "bonding": "shortest distance across 2.30 Å (Ir–Si, the film's atom first); contacts within 1.17 times their covalent radii and 0.7 Å of both atoms' shortest: Ir–Si 27.1 per nm² at 2.30–2.64 Å, Y–Si 10.2 per nm² at 2.86–3.13 Å", "structure": {"cell_A": [[3.84, 3.84, 0.0], [-3.84, 3.84, 0.0], [0.0, 0.0, 50.4]], "symbols": "Si Si Si Si Si Si Si Si Si Si Si Si Si Si Si Si Si H H Si Si Si Si Si Si Si Si Si Si Si Si Si Si Si Si Si H H Ir Y Ir Ir Y Ir Ir Y Ir Ir Y Ir Ir Y Ir Ir Y Ir Ir Y Ir", "substrate_atoms": 38, "positions_from_the_learned_potential_A": [[1.92, 2.22, 8.69], [-0.0, 1.9, 9.98], [0.0, 7.66, 11.34], [-1.92, 3.84, 12.69], [-1.92, 5.76, 14.05], [0.0, 1.92, 15.41], [0.0, 0.0, 16.76], [-1.92, 3.84, 18.12], [-1.92, 5.76, 19.48], [0.0, 1.92, 20.84], [-3.84, 3.84, 22.2], [-1.92, 3.84, 23.55], [-1.92, 5.76, 24.91], [0.01, 1.89, 26.23], [0.01, 0.04, 27.66], [-1.9, 3.71, 29.02], [-1.26, 5.72, 30.21], [1.91, 3.69, 8.47], [-1.92, 5.5, 7.32], [-1.92, 2.22, 8.69], [-0.0, 5.74, 9.98], [0.0, 3.82, 11.34], [1.92, 3.84, 12.69], [1.92, 5.76, 14.05], [0.0, 5.76, 15.41], [0.0, 3.84, 16.76], [1.92, 3.84, 18.12], [-1.92, 1.92, 19.48], [0.0, 5.76, 20.84], [0.0, 3.84, 22.2], [1.92, 3.84, 23.55], [1.92, 5.76, 24.91], [-0.01, 5.77, 26.3], [-0.04, 3.78, 27.58], [1.85, 4.01, 28.95], [3.05, 4.37, 31.08], [-1.93, 3.69, 8.47], [1.92, 5.5, 7.32], [-1.03, 2.2, 43.08], [0.09, 7.16, 42.53], [-0.81, 4.27, 41.57], [1.04, 2.42, 41.57], [1.98, 5.21, 40.66], [-0.79, 6.28, 39.83], [-2.74, 4.33, 39.81], [0.11, 3.34, 38.87], [3.02, 4.34, 37.94], [1.1, 6.26, 37.94], [-1.78, 5.3, 37.02], [-0.81, 2.43, 36.11], [1.08, 4.31, 36.11], [0.13, 7.29, 35.21], [-0.85, 4.32, 34.25], [1.12, 2.39, 34.22], [1.98, 5.36, 33.53], [-0.7, 6.32, 32.47], [-2.57, 4.45, 32.09], [0.15, 3.33, 31.51], [1.36, 5.84, 30.55]], "relaxed_positions_A": [[1.92, 2.22, 8.69], [-0.0, 1.9, 9.98], [0.0, 7.66, 11.34], [-1.92, 3.84, 12.69], [-1.92, 5.76, 14.05], [0.0, 1.92, 15.41], [0.0, 0.0, 16.76], [-1.92, 3.84, 18.12], [-1.92, 5.76, 19.48], [0.0, 1.92, 20.84], [-3.84, 3.84, 22.2], [-1.92, 3.84, 23.55], [-1.92, 5.76, 24.91], [0.01, 1.91, 26.23], [-0.01, 0.06, 27.66], [-1.93, 3.71, 29.03], [-1.24, 5.74, 30.23], [1.91, 3.69, 8.47], [-1.92, 5.5, 7.32], [-1.92, 2.22, 8.69], [-0.0, 5.74, 9.98], [0.0, 3.82, 11.34], [1.92, 3.84, 12.69], [1.92, 5.76, 14.05], [0.0, 5.76, 15.41], [0.0, 3.84, 16.76], [1.92, 3.84, 18.12], [-1.92, 1.92, 19.48], [0.0, 5.76, 20.84], [0.0, 3.84, 22.2], [1.92, 3.84, 23.55], [1.92, 5.76, 24.91], [-0.01, 5.78, 26.31], [-0.06, 3.79, 27.6], [1.85, 4.01, 28.97], [3.07, 4.33, 31.1], [-1.93, 3.69, 8.47], [1.92, 5.5, 7.32], [-1.04, 2.16, 43.11], [0.08, 7.12, 42.56], [-0.82, 4.23, 41.6], [1.03, 2.38, 41.6], [1.97, 5.17, 40.69], [-0.8, 6.24, 39.86], [-2.75, 4.29, 39.84], [0.1, 3.3, 38.9], [3.02, 4.3, 37.96], [1.1, 6.22, 37.97], [-1.78, 5.26, 37.05], [-0.82, 2.4, 36.14], [1.08, 4.28, 36.12], [0.11, 7.27, 35.23], [-0.88, 4.27, 34.3], [1.13, 2.36, 34.27], [1.96, 5.34, 33.53], [-0.72, 6.3, 32.51], [-2.55, 4.46, 32.11], [0.13, 3.32, 31.5], [1.38, 5.82, 30.56]], "largest_force_eV_per_A": 0.03}, "notes_on_the_results": {"warnings": ["Alone, the slab of Si has states deep in its gap, as a face that isn't fully reconstructed does. Its bare levels, the dipole and the work may therefore be far from a real surface's, and so may the line-up where the crystals hardly bond.", "The joined cell has rearranged, moving an atom of Si in Si by 2.0 Å, and another search could end elsewhere."]}, "run_times": ["structure search with the learned potential PET-MAD and D3 (59 atoms): 139 s on 16 vCPUs (Intel Xeon).", "r²SCAN+rVV10 potentials and edges of a bulk crystal in our DFT code (2 atoms): 5 s on 16 vCPUs (Intel Xeon).", "HSE06 band edges of a bulk crystal in our DFT code (2 atoms): 6 s on 16 vCPUs (Intel Xeon).", "r²SCAN+rVV10 relaxation of a slab in our DFT code, 7 runs (21 to 59 atoms): 21 to 129 s each on 16 vCPUs (AMD EPYC, Intel Xeon).", "r²SCAN+rVV10 single point of a slab in our DFT code, 7 runs (21 to 59 atoms): 19 to 86 s each on 16 vCPUs (AMD EPYC)."]}